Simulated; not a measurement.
{"formula": "Y5Pd2Al4", "space_group": "Pbam", "property": "Bader charges", "method": {"name": "r²SCAN, with Bader's analysis of the density", "program": "our DFT code", "known_error": "In our tests on over 100 crystals, our DFT code's and VASP's mean charges of an element differed by 0.01 e in the median, and by about 0.3 e at most, in perchlorates, where our DFT code's match a calculation with all the electrons."}, "notes": ["Sites are numbered by element in the order of the structure's list, and are given only where an element's atoms differ by 0.05 e or more.", "A Bader charge is not an oxidation state: in a salt it's usually smaller, and in an alloy it also counts how the atoms share the space.", "Our own script averages the atoms' charges, and gives any maximum of the density on a bond between two like atoms of a non-metal or metalloid to those atoms.", "Electrons between the atoms, as in an electride, count as an atom's unless the density has a maximum there."], "values": {"mean_charges_e": {"Y": 1.5, "Pd": -1.91, "Al": -0.92}, "charges_of_unlike_sites_e": {"Y1": 1.35, "Y2": 1.44, "Y3": 1.63, "Al1": -0.78, "Al2": -1.06}, "mean_basin_volumes_Å3": {"Y": 16.8, "Pd": 27.0, "Al": 27.4}}, "structure": {"cell": {"a": 7.853, "b": 17.602, "c": 3.582}, "sites": [["Y", "2a", 0, 0, 0], ["Y", "4g", 0.1176, 0.4205, 0], ["Y", "4g", 0.2303, 0.218, 0], ["Pd", "4h", 0.0121, 0.3045, 0.5], ["Al", "4h", 0.0774, 0.8491, 0.5], ["Al", "4h", 0.2115, 0.5711, 0.5]], "relaxed_in": "r²SCAN", "starting_structure": "a guess, made by putting other elements into another crystal's structure, and relaxing or resizing it with learned potentials"}, "ground_state": {"method": "r²SCAN", "program": "our DFT code", "energy_above_hull_meV_per_atom": 22, "magnetic_order": "none"}, "run_times": {"this_property": ["Our DFT code, r²SCAN single point with Bader charges (22 atoms, 200 k-points): 25 s on 16 vCPUs (AMD EPYC)."]}}